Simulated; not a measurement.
{"material": "R-3m AgInO₂(01-12) on P4₂/mnm TiO₂(100)", "family": "junctions of semiconductors and insulators", "design": {"substrate": "TiO2", "film": "AgInO2", "fit": 1}, "method": "One abrupt interface between two stoichiometric slabs in vacuum, at 0 K, with the film strained to the substrate. Indices are on the axes of each space group's standard setting. Each crystal was relaxed beforehand in r²SCAN+rVV10 in VASP. The learned potential PET-MAD ranked its faces and endings, and with D3 chose the arrangement, and but for magnetic metals and some other magnets set the film's thinning and inner displacements and each slab's far face, which DFT holds as they are. r²SCAN+rVV10 in our DFT code (PAW, 480 eV, dipole correction) relaxed up to 6 Å on each side of the interface, and the same atoms of each slab alone, for up to three pairs of endings. The values are those of the pair with the highest work of separation less the cost of its two cuts, which is the potential's less what the bare slabs gain in DFT. Band edges are those of the unstrained bulk crystals in HSE06, plus any spin–orbit shift from r²SCAN in VASP, lined up by the atoms' potentials in each slab's middle, and followed to the interface along any field there.", "check_against_measurements": {"summary": "The valence offsets were compared with published measurements on 103 pairs, whatever face was measured, and the conduction offsets on 40, many of them derived from measured gaps. They were 0.91 and 0.93 eV off (root mean square). Half of the valence offsets were within 0.38 eV, but 19 missed by over 1 eV, and the worst by 3.9 eV. Sorted afterwards, those with a face that is said to be made neutral by a partly filled plane, or with a warning of a field, did no better than predicting no change, and those with a gap of over 6 eV were about 1.2 eV off. The work and the dipole are unchecked. About a fifth of the library was added after this comparison: most of its magnets, ordered alloys and semimetals, every crystal of over 24 atoms, and those with Pr, Nd or a noble gas.", "properties": {"valence offset": {"bar": "missed, with a mean error in a change of 0.92 eV, against a bar of 0.35 and 1.76 for predicting no change", "least_change_taken_as_resolved": "0.95 eV"}, "conduction offset": {"bar": "missed, with a mean error in a change of 0.70 eV, against a bar of 0.35 and 1.42 for predicting no change", "least_change_taken_as_resolved": "0.95 eV"}}}, "known_limit": "Our DFT code often warns that a k-mesh, which is shifted off Γ, lacks the crystal's symmetry. For 107 bulk crystals with that warning, the HSE06 gaps were within 0.1 eV of VASP's. Its effect on the slabs is untested.", "warnings": ["Nothing tests how far the two crystals would react in time, or whether this interface could be grown. Other faces, endings or oxygen contents can give very different values."], "caution": "Some of these results are doubtful; see the notes after them.", "substrate": {"formula": "TiO2", "space_group": "P4_2/mnm", "lattice_lengths_A": [4.587, 4.587, 2.957], "face": "(100)", "cells_in_the_ending": 1, "outer_planes_before_relaxing": "O, Ti at 0.9 Å, O at 1.8 Å, O at 2.3 Å", "on_the_relaxed_bare_face": "each element's outermost atom lies at a depth of 0.0 Å for O and 1.0 Å for Ti", "hse06_gap_eV": 3.37, "r2scan_rvv10_gap_without_spin_orbit_coupling_eV": 2.21, "spin_orbit_coupling_included": false, "bare_ionisation_energy_eV": 8.38, "bare_electron_affinity_eV": 5.0}, "film": {"formula": "AgInO2", "space_group": "R-3m", "lattice_lengths_A": [3.275, 3.275, 18.912], "face": "(01-12)", "cells_in_the_ending": 1, "outer_planes_before_relaxing": "O, AgIn at 0.6 Å, O at 1.2 Å, O at 2.7 Å", "on_the_relaxed_bare_face": "each element's outermost atom lies at a depth of 0.0 Å for O, 0.5 Å for In and 0.6 Å for Ag", "note": "The lattice lengths are the unstrained crystal's, and the bare levels the strained film's.", "hse06_gap_eV": 1.62, "r2scan_rvv10_gap_without_spin_orbit_coupling_eV": 0.7, "spin_orbit_coupling_included": true, "bare_ionisation_energy_eV": 6.08, "bare_electron_affinity_eV": 4.47}, "fit": "3 cells of AgInO₂(01-12) on 5 of TiO₂(100), with [20-2-1] along [012], in 67.8 Å² and 228 atoms; the film is strained by +4.0% and +0.8% in the plane and −2.6% along its normal", "values": {"valence_offset_eV": 1.1, "conduction_offset_eV": -0.66, "work_of_separation_J_per_m2": 0.89, "shortest_distance_across_A": 1.85, "interface_dipole_eV": -1.19, "alignment": "straddling (type I), with the lower conduction edge in AgInO₂ and the higher valence edge in AgInO₂"}, "standard_errors": {}, "definitions": {"valence_offset_eV": "The film's valence edge less the substrate's.", "conduction_offset_eV": "The film's conduction edge less the substrate's.", "work_of_separation_J_per_m2": "The energy to part the interface into two relaxed slabs, with the film still strained.", "shortest_distance_across_A": "The shortest distance between an atom of the substrate and one of the film.", "interface_dipole_eV": "How far joining raises the film's levels against the substrate's, from where a common vacuum level puts them."}, "search": ["the learned potential PET-MAD, with D3's dispersion, relaxed 32 placings, and has a work of separation of 0.89 J/m² for this one", "TiO₂ ends, before relaxing and in one cell of its face, in O, Ti at 0.9 Å, O at 1.8 Å, O at 2.3 Å", "AgInO₂ ends, before relaxing and in one cell of its face, in O, AgIn at 0.6 Å, O at 1.2 Å, O at 2.7 Å"], "other_endings": [], "bonding": "shortest distance across 1.85 Å (O–Ti, the film's atom first); contacts within 1.17 times their covalent radii and 0.7 Å of both atoms' shortest: O–Ti 2.9 per nm² at 1.85 Å, Ag–O 1.5 per nm² at 2.05 Å, In–O 4.4 per nm² at 2.13–2.36 Å", "structure": {"cell_A": [[-5.915, 4.587, 0.0], [-2.957, -9.175, 0.0], [0.0, 0.0, 56.0]], "symbols": "O Ti O O Ti O O Ti O O Ti O O Ti O O Ti O O Ti O O Ti O O Ti O O Ti O O Ti O O Ti O O Ti O O Ti O O Ti O O Ti O O Ti O O Ti O O Ti O O Ti O O Ti O O Ti O O Ti O O Ti O O Ti O O Ti O O Ti O O Ti O O Ti O O Ti O O Ti O O Ti O O Ti O O Ti O O Ti O O Ti O O Ti O O Ti O O Ti O O Ti O O Ag In O O Ag In O O Ag In O O Ag In O O Ag In O O Ag In O O Ag In O O Ag In O O Ag In O O Ag In O O Ag In O O Ag In O O Ag In O O Ag In O O Ag In O O Ag In O O Ag In O O Ag In O O Ag In O O Ag In O O Ag In O O Ag In O O Ag In O O Ag In O O Ag In O O Ag In O O Ag In O", "substrate_atoms": 120, "positions_from_the_learned_potential_A": [[-5.92, -2.87, 7.24], [-4.44, -2.38, 8.21], [-5.91, -1.17, 8.99], [-4.44, -3.58, 9.58], [-5.92, -4.62, 10.45], [-4.44, -0.85, 11.35], [-5.91, -3.14, 11.86], [-4.44, -2.29, 12.77], [-5.91, -1.4, 13.67], [-4.44, -3.69, 14.16], [-5.91, -4.59, 15.06], [-4.44, -0.9, 15.96], [-5.91, -3.19, 16.46], [-4.44, -2.29, 17.36], [-5.91, -1.4, 18.25], [-4.44, -3.69, 18.75], [-5.91, -4.59, 19.65], [-4.43, -0.88, 20.52], [-5.94, -3.18, 21.09], [-4.54, -2.28, 21.94], [-5.87, -1.27, 22.78], [-4.44, -3.49, 23.41], [-5.9, -4.63, 24.02], [-4.34, -0.64, 25.18], [-5.92, 1.71, 7.24], [-4.44, 2.21, 8.21], [-5.91, 3.41, 8.99], [-4.44, 1.0, 9.58], [-5.92, -0.03, 10.45], [-7.39, -5.44, 11.35], [-5.91, 1.45, 11.86], [-4.44, 2.29, 12.77], [-5.91, 3.19, 13.67], [-4.44, 0.9, 14.16], [-5.91, 0.0, 15.06], [-7.39, -5.49, 15.96], [-5.91, 1.4, 16.46], [-4.44, 2.29, 17.36], [-5.91, 3.19, 18.25], [-4.44, 0.9, 18.75], [-5.91, 0.0, 19.65], [-7.4, -5.48, 20.54], [-5.91, 1.39, 21.1], [-4.4, 2.24, 21.89], [-5.91, 3.29, 22.83], [-4.41, 1.15, 23.48], [-5.83, 0.37, 24.66], [-7.41, -5.14, 25.21], [-2.96, -2.87, 7.24], [-1.48, -2.38, 8.21], [-2.95, -1.17, 8.99], [-1.48, -3.58, 9.58], [-2.97, -4.62, 10.45], [-1.48, -0.85, 11.35], [-2.96, -3.14, 11.86], [-1.48, -2.29, 12.77], [-2.96, -1.4, 13.67], [-1.48, -3.69, 14.16], [-2.96, -4.59, 15.06], [-1.48, -0.9, 15.96], [-2.96, -3.19, 16.46], [-1.48, -2.29, 17.36], [-2.96, -1.4, 18.25], [-1.48, -3.69, 18.75], [-2.96, -4.59, 19.65], [-1.47, -0.89, 20.55], [-2.93, -3.2, 21.08], [-1.52, -2.37, 21.92], [-2.95, -1.3, 22.77], [-1.48, -3.43, 23.53], [-2.92, -4.5, 24.37], [-1.53, -0.68, 25.19], [-2.96, 1.71, 7.24], [-4.44, -6.96, 8.21], [-5.91, -5.76, 8.99], [-1.48, 1.0, 9.58], [-2.97, -0.03, 10.45], [-4.44, -5.44, 11.35], [-2.96, 1.45, 11.86], [-4.44, -6.88, 12.77], [-5.91, -5.98, 13.67], [-1.48, 0.9, 14.16], [-2.96, 0.0, 15.06], [-4.44, -5.49, 15.96], [-2.96, 1.4, 16.46], [-4.44, -6.88, 17.36], [-5.91, -5.98, 18.25], [-1.48, 0.9, 18.75], [-2.96, 0.0, 19.65], [-4.44, -5.46, 20.54], [-2.95, 1.39, 21.09], [-4.32, -6.89, 21.93], [-5.93, -5.88, 22.77], [-1.47, 1.09, 23.46], [-2.98, -0.08, 24.08], [-4.58, -5.23, 25.12], [-2.96, -7.46, 7.24], [-7.4, -2.38, 8.21], [-2.95, -5.76, 8.99], [-7.39, -3.58, 9.58], [-5.92, 4.55, 10.45], [-7.39, -0.85, 11.35], [-2.96, -7.72, 11.86], [-7.39, -2.29, 12.77], [-2.96, -5.98, 13.67], [-7.39, -3.69, 14.16], [0.0, 0.0, 15.06], [-7.39, -0.9, 15.96], [-2.96, -7.78, 16.46], [-7.39, -2.29, 17.36], [-2.96, -5.98, 18.25], [-7.39, -3.69, 18.75], [0.0, 0.0, 19.65], [-7.4, -0.87, 20.54], [-2.96, -7.75, 21.08], [-7.35, -2.13, 22.1], [-2.98, -5.86, 22.85], [-7.44, -3.48, 23.44], [-0.03, -0.08, 24.12], [-7.26, -0.8, 25.05], [-6.8, -3.31, 48.76], [-7.66, -1.48, 48.2], [-4.79, -3.59, 48.24], [-5.6, -5.67, 47.9], [-4.86, -3.46, 46.1], [-5.72, -1.61, 45.62], [-5.72, -5.44, 45.72], [-3.63, -5.86, 45.2], [-5.89, -5.08, 43.6], [-6.77, -3.22, 43.06], [-3.82, -5.52, 43.06], [-4.69, -7.48, 42.52], [-4.05, -5.07, 40.95], [-4.93, -3.21, 40.42], [-4.93, -7.04, 40.42], [-5.81, -1.36, 39.88], [-5.16, -6.59, 38.31], [-6.04, -4.74, 37.77], [-6.04, -0.91, 37.77], [-6.92, -2.88, 37.23], [-3.32, -6.59, 35.66], [-4.19, -4.73, 35.12], [-7.15, -2.44, 35.12], [-5.07, -2.87, 34.58], [-7.39, -1.99, 33.02], [-5.31, -6.25, 32.48], [-5.31, -2.43, 32.48], [-6.19, -4.39, 31.94], [-5.55, -2.04, 30.37], [-3.44, -6.33, 29.9], [-6.37, -4.03, 29.83], [-4.22, -4.43, 29.37], [-6.5, -3.79, 27.7], [-7.07, -2.18, 26.55], [-4.46, -4.26, 27.25], [-5.3, -6.23, 27.42], [-3.84, -1.78, 48.76], [-4.71, 0.05, 48.2], [-1.83, -2.06, 48.24], [-2.65, -4.14, 47.9], [-1.9, -1.93, 46.1], [-2.76, -0.08, 45.62], [-2.76, -3.91, 45.72], [-6.59, 0.26, 45.2], [-2.94, -3.55, 43.6], [-3.81, -1.69, 43.06], [-6.77, 0.6, 43.06], [-7.65, -1.37, 42.52], [-7.01, 1.04, 40.95], [-1.97, -1.69, 40.42], [-1.97, -5.51, 40.42], [-2.85, 0.17, 39.88], [-2.2, -5.07, 38.31], [-3.08, -3.21, 37.77], [-3.08, 0.62, 37.77], [-3.96, -1.35, 37.23], [-6.27, -0.47, 35.66], [-1.24, -3.2, 35.12], [-4.2, -0.91, 35.12], [-2.12, -1.34, 34.58], [-4.43, -0.46, 33.02], [-2.35, -4.72, 32.48], [-2.35, -0.9, 32.48], [-3.23, -2.87, 31.94], [-2.51, -0.53, 30.36], [-6.43, -0.16, 29.84], [-3.41, -2.47, 29.83], [-1.35, -2.93, 29.12], [-3.71, -1.97, 27.83], [-4.81, -0.12, 27.54], [-1.74, -2.16, 26.95], [-2.91, -3.61, 26.01], [-0.88, -0.25, 48.76], [-4.71, -7.59, 48.2], [-7.74, -5.12, 48.24], [-5.6, 1.98, 47.9], [-7.82, -4.99, 46.1], [-2.76, -7.72, 45.62], [-5.72, 2.21, 45.72], [-3.63, 1.78, 45.2], [-5.89, 2.57, 43.6], [-0.86, -0.16, 43.06], [-3.82, 2.13, 43.06], [-4.69, 0.16, 42.52], [-4.05, 2.57, 40.95], [-7.88, -4.74, 40.42], [-4.93, 0.61, 40.42], [-2.85, -7.47, 39.88], [-5.16, 1.05, 38.31], [-6.04, 2.91, 37.77], [-3.08, -7.03, 37.77], [-1.0, 0.18, 37.23], [-3.32, 1.06, 35.66], [-4.19, 2.92, 35.12], [-1.24, 0.62, 35.12], [-8.03, -4.4, 34.58], [-1.47, 1.07, 33.02], [-5.31, 1.39, 32.48], [-8.26, -3.96, 32.48], [-6.19, 3.25, 31.94], [-8.46, -3.61, 30.35], [-3.37, 1.32, 29.87], [-0.44, -1.05, 29.83], [-4.3, 3.14, 29.41], [-0.44, -0.68, 27.71], [-4.3, -7.98, 27.45], [-4.35, 3.36, 27.21], [-5.81, 1.46, 26.17]], "relaxed_positions_A": [[-5.92, -2.87, 7.24], [-4.44, -2.38, 8.21], [-5.91, -1.17, 8.99], [-4.44, -3.58, 9.58], [-5.92, -4.62, 10.45], [-4.44, -0.85, 11.35], [-5.91, -3.14, 11.86], [-4.44, -2.29, 12.77], [-5.91, -1.4, 13.67], [-4.44, -3.69, 14.16], [-5.91, -4.59, 15.06], [-4.44, -0.9, 15.96], [-5.91, -3.19, 16.46], [-4.44, -2.29, 17.36], [-5.91, -1.4, 18.25], [-4.44, -3.69, 18.75], [-5.91, -4.59, 19.65], [-4.43, -0.89, 20.51], [-5.94, -3.19, 21.08], [-4.54, -2.28, 21.95], [-5.88, -1.28, 22.76], [-4.43, -3.5, 23.4], [-5.89, -4.63, 24.02], [-4.34, -0.65, 25.18], [-5.92, 1.71, 7.24], [-4.44, 2.21, 8.21], [-5.91, 3.41, 8.99], [-4.44, 1.0, 9.58], [-5.92, -0.03, 10.45], [-7.39, -5.44, 11.35], [-5.91, 1.45, 11.86], [-4.44, 2.29, 12.77], [-5.91, 3.19, 13.67], [-4.44, 0.9, 14.16], [-5.91, 0.0, 15.06], [-7.39, -5.49, 15.96], [-5.91, 1.4, 16.46], [-4.44, 2.29, 17.36], [-5.91, 3.19, 18.25], [-4.44, 0.9, 18.75], [-5.91, 0.0, 19.65], [-7.4, -5.49, 20.53], [-5.91, 1.38, 21.1], [-4.4, 2.24, 21.9], [-5.9, 3.29, 22.81], [-4.41, 1.14, 23.48], [-5.83, 0.38, 24.68], [-7.41, -5.15, 25.2], [-2.96, -2.87, 7.24], [-1.48, -2.38, 8.21], [-2.95, -1.17, 8.99], [-1.48, -3.58, 9.58], [-2.97, -4.62, 10.45], [-1.48, -0.85, 11.35], [-2.96, -3.14, 11.86], [-1.48, -2.29, 12.77], [-2.96, -1.4, 13.67], [-1.48, -3.69, 14.16], [-2.96, -4.59, 15.06], [-1.48, -0.9, 15.96], [-2.96, -3.19, 16.46], [-1.48, -2.29, 17.36], [-2.96, -1.4, 18.25], [-1.48, -3.69, 18.75], [-2.96, -4.59, 19.65], [-1.47, -0.89, 20.54], [-2.94, -3.2, 21.08], [-1.52, -2.37, 21.93], [-2.96, -1.3, 22.77], [-1.47, -3.43, 23.53], [-2.91, -4.51, 24.37], [-1.52, -0.72, 25.17], [-2.96, 1.71, 7.24], [-4.44, -6.96, 8.21], [-5.91, -5.76, 8.99], [-1.48, 1.0, 9.58], [-2.97, -0.03, 10.45], [-4.44, -5.44, 11.35], [-2.96, 1.45, 11.86], [-4.44, -6.88, 12.77], [-5.91, -5.98, 13.67], [-1.48, 0.9, 14.16], [-2.96, 0.0, 15.06], [-4.44, -5.49, 15.96], [-2.96, 1.4, 16.46], [-4.44, -6.88, 17.36], [-5.91, -5.98, 18.25], [-1.48, 0.9, 18.75], [-2.96, 0.0, 19.65], [-4.44, -5.48, 20.53], [-2.95, 1.38, 21.09], [-4.33, -6.89, 21.94], [-5.92, -5.88, 22.76], [-1.47, 1.08, 23.46], [-2.98, -0.09, 24.1], [-4.57, -5.24, 25.11], [-2.96, -7.46, 7.24], [-7.4, -2.38, 8.21], [-2.95, -5.76, 8.99], [-7.39, -3.58, 9.58], [-5.92, 4.55, 10.45], [-7.39, -0.85, 11.35], [-2.96, -7.72, 11.86], [-7.39, -2.29, 12.77], [-2.96, -5.98, 13.67], [-7.39, -3.69, 14.16], [0.0, 0.0, 15.06], [-7.39, -0.9, 15.96], [-2.96, -7.78, 16.46], [-7.39, -2.29, 17.36], [-2.96, -5.98, 18.25], [-7.39, -3.69, 18.75], [0.0, 0.0, 19.65], [-7.4, -0.87, 20.53], [-2.96, -7.76, 21.08], [-7.35, -2.15, 22.08], [-2.98, -5.87, 22.84], [-7.44, -3.49, 23.44], [-0.03, -0.08, 24.12], [-7.24, -0.81, 25.04], [-6.82, -3.3, 48.76], [-7.69, -1.46, 48.21], [-4.81, -3.57, 48.24], [-5.63, -5.65, 47.9], [-4.89, -3.45, 46.11], [-5.75, -1.59, 45.62], [-5.74, -5.43, 45.72], [-3.66, -5.85, 45.2], [-5.92, -5.07, 43.6], [-6.8, -3.21, 43.06], [-3.84, -5.5, 43.07], [-4.72, -7.47, 42.53], [-4.08, -5.06, 40.96], [-4.95, -3.2, 40.42], [-4.95, -7.02, 40.42], [-5.83, -1.34, 39.88], [-5.19, -6.58, 38.31], [-6.07, -4.72, 37.77], [-6.07, -0.9, 37.77], [-6.95, -2.87, 37.23], [-3.34, -6.57, 35.66], [-4.22, -4.72, 35.13], [-7.18, -2.42, 35.13], [-5.1, -2.86, 34.59], [-7.41, -1.98, 33.02], [-5.33, -6.24, 32.48], [-5.33, -2.42, 32.48], [-6.21, -4.38, 31.94], [-5.58, -2.03, 30.36], [-3.44, -6.32, 29.92], [-6.39, -4.02, 29.83], [-4.24, -4.43, 29.39], [-6.51, -3.79, 27.69], [-7.03, -2.17, 26.55], [-4.46, -4.28, 27.26], [-5.31, -6.24, 27.37], [-3.87, -1.77, 48.76], [-4.73, 0.07, 48.21], [-1.86, -2.04, 48.24], [-2.67, -4.13, 47.9], [-1.93, -1.92, 46.11], [-2.79, -0.07, 45.62], [-2.78, -3.9, 45.72], [-6.61, 0.27, 45.2], [-2.96, -3.54, 43.6], [-3.84, -1.68, 43.06], [-6.8, 0.61, 43.07], [-7.68, -1.35, 42.53], [-7.03, 1.06, 40.96], [-2.0, -1.67, 40.42], [-2.0, -5.5, 40.42], [-2.88, 0.18, 39.88], [-2.23, -5.05, 38.31], [-3.11, -3.19, 37.77], [-3.11, 0.63, 37.77], [-3.99, -1.34, 37.23], [-6.3, -0.46, 35.66], [-1.26, -3.19, 35.13], [-4.22, -0.89, 35.13], [-2.14, -1.33, 34.59], [-4.46, -0.45, 33.02], [-2.38, -4.71, 32.48], [-2.38, -0.89, 32.48], [-3.26, -2.85, 31.94], [-2.53, -0.53, 30.36], [-6.49, -0.18, 29.85], [-3.43, -2.47, 29.83], [-1.38, -2.93, 29.14], [-3.73, -2.0, 27.81], [-4.83, -0.14, 27.59], [-1.75, -2.17, 26.97], [-2.9, -3.64, 26.01], [-0.91, -0.24, 48.76], [-4.73, -7.58, 48.21], [-7.77, -5.1, 48.24], [-5.63, 1.99, 47.9], [-7.84, -4.98, 46.11], [-2.79, -7.71, 45.62], [-5.74, 2.22, 45.72], [-3.66, 1.8, 45.2], [-5.92, 2.58, 43.6], [-0.88, -0.15, 43.06], [-3.84, 2.14, 43.07], [-4.72, 0.18, 42.53], [-4.08, 2.59, 40.96], [-7.91, -4.73, 40.42], [-4.95, 0.62, 40.42], [-2.88, -7.46, 39.88], [-5.19, 1.07, 38.31], [-6.07, 2.92, 37.77], [-3.11, -7.02, 37.77], [-1.03, 0.19, 37.23], [-3.34, 1.07, 35.66], [-4.22, 2.93, 35.13], [-1.26, 0.64, 35.13], [-8.06, -4.39, 34.59], [-1.5, 1.08, 33.02], [-5.33, 1.41, 32.48], [-8.29, -3.94, 32.48], [-6.21, 3.26, 31.94], [-8.48, -3.61, 30.34], [-3.4, 1.32, 29.86], [-0.46, -1.04, 29.84], [-4.32, 3.14, 29.4], [-0.46, -0.67, 27.71], [-4.29, -7.97, 27.47], [-4.37, 3.35, 27.22], [-5.8, 1.47, 26.18]], "largest_force_eV_per_A": 0.012}, "notes_on_the_results": {"warnings": ["The crystals have begun to react or mix, and the values include that. These atoms have lost at least half of their shortest bonds to their own crystal, and are bonded to the other: 1 Ag of AgInO₂ (from O to O)."]}, "run_times": ["structure search with the learned potential PET-MAD and D3 (228 atoms): 322 s on 16 vCPUs (Intel Xeon).", "r²SCAN+rVV10 potentials and edges of a bulk crystal in our DFT code, 2 runs (4 to 6 atoms): 4 to 7 s each on 16 vCPUs (AMD EPYC, Intel Xeon).", "HSE06 band edges of a bulk crystal in our DFT code, 2 runs (4 to 6 atoms): 6 s each on 16 vCPUs (AMD EPYC).", "r²SCAN+rVV10 relaxation of a slab in our DFT code, 3 runs (108 to 228 atoms): 64 to 647 s each on 16 vCPUs (AMD EPYC).", "r²SCAN+rVV10 single point of a slab in our DFT code (228 atoms): 374 s on 60 vCPUs (AMD EPYC).", "r²SCAN+rVV10 single point of a slab in our DFT code, 2 runs (108 to 120 atoms): 85 to 170 s each on 16 vCPUs (AMD EPYC)."]}